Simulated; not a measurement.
{"formula": "ZrTeO5", "space_group": "C2/c", "property": "phonon spectrum", "method": {"name": "harmonic phonons by finite displacements in r²SCAN", "program": "The DFT code for the forces and phonopy 4.13 for the interpolation, with our own scripts for the force constants and sums", "known_error": "In our tests of r²SCAN on insulators without moments, the highest optical frequency at Γ, without any longitudinal shift, was typically 1.3% from the measured one (91 crystals) and the entropy at 298 K 1.2% (62), with nine in ten within about 6 and 4%, but one soft polar mode was 30% too low."}, "notes": ["The force constants are from frozen waves at 6 distinct wavevectors, on a superlattice that is at least 10 Å across.", "The LO–TO splitting is from Born charges and ε∞ found by perturbation theory with r²SCAN.", "The optical frequencies at Γ are without the shift of the longitudinal modes.", "The sums over the modes are given whether or not the crystal survives to each temperature, and leave out anharmonicity and thermal expansion.", "An instability between the calculated wavevectors could be missed, as could a weak one to a uniform strain.", "The Debye temperature is that of a Debye spectrum with the same mean frequency, and can lie far from the usual one, which rests on the sound waves.", "The dispersion's lines are in the reciprocal axes of the conventional cell, and run from Γ up to the wave that doubles the primitive cell. A point with * is interpolated, which is least sure for the lowest branches, and can make a real mode imaginary. At ζ = 0 the longitudinal modes have their shift for that direction.", "Wavevectors q are in the reciprocal axes of the conventional cell.", "The values leave out spin–orbit coupling.", "The remaining notes are on the crystal's structure and ground state.", "The gap in r²SCAN is typically 20 to 30% too narrow, by our tests."], "structure": {"cell": {"a": 8.547, "b": 6.223, "c": 7.372, "beta": 115.44}, "sites": [["Zr", "4e", 0, 0.4632, 0.25], ["Te", "4a", 0, 0, 0], ["O", "4e", 0, 0.1014, 0.25], ["O", "8f", 0.012, 0.3028, 0.9667], ["O", "8f", 0.2407, 0.0226, 0.6251]], "relaxed_in": "r²SCAN", "starting_structure": "a guess, made by putting other elements into another crystal's structure, and relaxing or resizing it with learned potentials"}, "values": {"has_imaginary_modes": false, "highest_frequency_cm-1": 968, "optical_frequencies_at_gamma_cm-1": [95, 114, 143, 158, 170, 180, 192, 221, 249, 252, 252, 266, 268, 286, 287, 314, 330, 337, 341, 353, 354, 362, 384, 392, 394, 434, 448, 491, 493, 646, 664, 682, 685, 686, 743, 787, 861, 877, 886], "highest_longitudinal_frequency_at_gamma_cm-1": 967, "frequencies_at_zone_boundary_cm-1": {"q = (1/2, 1/2, 0)": [54, 104, 112, 118, 147, 153, 155, 170, 203, 216, 218, 237, 246, 260, 261, 272, 281, 293, 315, 316, 317, 331, 342, 365, 382, 392, 406, 420, 424, 459, 498, 523, 611, 642, 692, 730, 741, 780, 800, 864, 895, 907], "q = (1, 0, 0)": [74, 81, 112, 120, 146, 162, 171, 187, 189, 221, 233, 243, 244, 252, 254, 266, 269, 294, 312, 339, 339, 345, 349, 362, 366, 381, 396, 397, 446, 478, 491, 507, 645, 669, 684, 694, 734, 787, 788, 858, 884, 931], "q = (0, 0, 1/2)": [96, 96, 125, 125, 136, 136, 161, 161, 170, 170, 189, 189, 246, 246, 282, 282, 299, 299, 322, 322, 347, 347, 366, 366, 377, 377, 416, 416, 468, 468, 486, 486, 673, 673, 675, 675, 738, 738, 859, 859, 887, 887], "q = (1, 0, 1/2)": [110, 110, 145, 145, 162, 162, 188, 188, 201, 201, 203, 203, 236, 236, 262, 262, 293, 293, 336, 336, 339, 339, 350, 350, 388, 388, 406, 406, 446, 446, 490, 490, 656, 656, 704, 704, 737, 737, 838, 838, 911, 911], "q = (1/2, 1/2, 1/2)": [111, 123, 132, 143, 145, 155, 161, 172, 196, 202, 208, 212, 227, 235, 274, 277, 288, 292, 322, 327, 331, 345, 349, 358, 368, 377, 399, 422, 436, 442, 494, 523, 615, 670, 690, 708, 742, 755, 819, 871, 876, 908]}, "dispersion_cm-1": {"(ζ, 0, 0)": {"ζ = 0": [0, 0, 0, 95, 114, 143, 158, 170, 180, 192, 221, 249, 253, 253, 268, 278, 286, 314, 328, 330, 341, 353, 354, 362, 376, 392, 394, 420, 434, 448, 491, 493, 648, 664, 682, 685, 686, 786, 861, 877, 886, 967], "ζ = 1/2*": [56, 58, 104, 119, 149, 159, 163, 168, 178, 197, 213, 242, 257, 258, 258, 267, 287, 308, 315, 316, 341, 347, 355, 356, 374, 395, 409, 423, 439, 449, 491, 501, 647, 669, 685, 699, 737, 788, 788, 833, 904, 961], "ζ = 1": [74, 81, 112, 120, 146, 162, 171, 187, 189, 221, 233, 243, 244, 252, 254, 266, 269, 294, 312, 339, 339, 345, 349, 362, 366, 381, 396, 397, 446, 478, 491, 507, 645, 669, 684, 694, 734, 787, 788, 858, 884, 931]}, "(0, ζ, 0)": {"ζ = 0": [0, 0, 0, 95, 114, 143, 158, 170, 180, 192, 221, 252, 252, 266, 268, 286, 287, 313, 328, 334, 337, 341, 353, 354, 363, 384, 392, 394, 434, 457, 493, 568, 646, 664, 682, 685, 743, 785, 787, 877, 880, 886], "ζ = 1/2*": [98, 107, 113, 118, 149, 156, 160, 172, 186, 208, 212, 236, 247, 248, 258, 279, 282, 301, 313, 323, 325, 341, 346, 353, 367, 374, 391, 408, 459, 460, 488, 546, 618, 668, 686, 691, 732, 794, 801, 862, 872, 911], "ζ = 1": [74, 81, 112, 120, 146, 162, 171, 187, 189, 221, 233, 243, 244, 252, 254, 266, 269, 294, 312, 339, 339, 345, 349, 362, 366, 381, 396, 397, 446, 478, 491, 507, 645, 669, 684, 694, 734, 787, 788, 858, 884, 931]}, "(0, 0, ζ)": {"ζ = 0": [0, 0, 0, 95, 114, 154, 158, 172, 180, 192, 221, 249, 253, 262, 268, 286, 287, 294, 314, 330, 341, 348, 353, 362, 384, 392, 394, 434, 448, 480, 491, 493, 664, 672, 682, 685, 686, 780, 861, 865, 877, 886], "ζ = 1/4*": [50, 68, 91, 109, 125, 136, 154, 160, 179, 204, 208, 220, 236, 252, 276, 291, 292, 305, 317, 325, 340, 349, 358, 366, 379, 389, 400, 429, 454, 479, 488, 489, 668, 673, 677, 680, 705, 768, 860, 861, 882, 887], "ζ = 1/2": [96, 96, 125, 125, 136, 136, 161, 161, 170, 170, 189, 189, 246, 246, 282, 282, 299, 299, 322, 322, 347, 347, 366, 366, 377, 377, 416, 416, 468, 468, 486, 486, 673, 673, 675, 675, 738, 738, 859, 859, 887, 887]}}, "density_of_states": {"bin_width_cm-1": 50, "percent_of_modes": [0, 3, 9, 10, 10, 9, 12, 10, 6, 5, 2, 0, 2, 5, 4, 3, 3, 4, 2, 0]}, "mean_frequency_cm-1": 397, "mean_frequency_by_element_cm-1": {"Zr": 225, "Te": 274, "O": 456}, "debye_temperature_of_the_mean_frequency_K": 762, "widest_gap_cm-1": 43, "branch_groups": [{"branches": 32, "range_cm-1": [0, 568], "kinetic_energy_percent": {"O": 64, "Zr": 19, "Te": 18}}, {"branches": 10, "range_cm-1": [611, 968], "kinetic_energy_percent": {"O": 96}}], "zero_point_energy_meV_per_atom": 73.9, "vibrational_free_energy_meV_per_atom": {"50 K": 74, "100 K": 73, "200 K": 65, "298 K": 51, "600 K": -29, "1000 K": -188}, "vibrational_entropy_J_per_K_mol_atoms": {"50 K": 0.7, "100 K": 3.6, "200 K": 10.9, "298 K": 17.5, "600 K": 32.0, "1000 K": 44.0}, "isochoric_heat_capacity_J_per_K_mol_atoms": {"50 K": 2.0, "100 K": 7.0, "200 K": 14.3, "298 K": 18.2, "600 K": 22.7, "1000 K": 24.1}, "isochoric_specific_heat_at_298_K_J_per_g_K": 0.427, "mean_on_site_force_constant_N_per_m": {"Zr": 339, "Te": 766, "O": 250}, "rms_displacement_along_one_axis_at_298_K_Å": {"Zr": 0.057, "Te": 0.047, "O": 0.084}, "rms_displacement_along_one_axis_at_0_K_Å": {"Zr": 0.032, "Te": 0.026, "O": 0.057}, "rms_displacement_by_axis_at_298_K_Å": {"Zr": {"a": 0.051, "b": 0.057, "c": 0.064}, "Te": {"a": 0.044, "b": 0.049, "c": 0.048}, "O": {"a": 0.085, "b": 0.081, "c": 0.088}}}, "ground_state": {"method": "r²SCAN", "program": "dft", "energy_above_hull_meV_per_atom": 0, "magnetic_order": "none"}, "notes_on_the_results": {"notes": ["The zone's boundary is listed only where a wave doubles the cell. The softest mode there has 100% of its kinetic energy on O. O moves furthest."]}, "run_times": {"this_property": ["r²SCAN single point, 27 runs (14 atoms, 120 k-points): 18 to 42 s each on 4 vCPUs (AMD EPYC), summing to 14 min.", "r²SCAN single point, 81 runs (28 atoms, 60 k-points): 10 to 28 s each on 16 vCPUs, summing to 26 min.", "r²SCAN DFPT permittivity and Born charges with their ground state (14 atoms, 98 k-points, further k-points of its own for the field's response): 9 s on 16 vCPUs (AMD EPYC).", "phonopy, phonon spectrum and thermal properties from given force constants (14 atoms): 5 s on 4 vCPUs (AMD EPYC).", "phonopy, phonon density of states from given force constants (14 atoms): 3 s on 4 vCPUs (AMD EPYC).", "phonopy, phonon dispersion from given force constants (14 atoms): 2 s on 4 vCPUs (AMD EPYC).", "Together these used 7.8 vCPU-hours."]}}